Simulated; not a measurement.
{"formula": "Ba5PN5", "space_group": "C2/m", "property": "plasma frequency and Fermi velocity", "method": {"name": "r²SCAN", "program": "The DFT code and BoltzTraP2 26.3.1", "known_error": "In our tests on 28 metals, its plasma frequencies missed the measured ones by 13% in the median and were mostly too high, most of all in the magnets Fe and FeSn, at 1.7 and 2.6 times the measured."}, "notes": ["BoltzTraP2 interpolated the bands from 865 irreducible k-points. The sums over the Fermi surface are at 300 K, without spin–orbit coupling. The plasma frequency is Drude's, unscreened. All electrons are taken to have one mean free path λ, which isn't calculated. Correlations that make electrons heavier are left out.", "These are the figures of the magnetic order that is given, and can change much with that order."], "caution": "The crystal's structure or ground state is in some doubt; see the notes after the results.", "structure": {"cell": {"a": 10.476, "b": 11.536, "c": 9.324, "beta": 110.57}, "sites": [["Ba", "4i", 0.0757, 0, 0.202], ["Ba", "4i", 0.329, 0, 0.0022], ["Ba", "4i", 0.4008, 0, 0.6352], ["Ba", "8j", 0.1763, 0.2633, 0.7614], ["P", "4g", 0, 0.2412, 0], ["N", "4i", 0.3482, 0, 0.3185], ["N", "8j", 0.054, 0.3252, 0.1559], ["N", "8j", 0.1249, 0.1523, 0.9946]], "relaxed_in": "r²SCAN", "starting_structure": "a guess, made by putting other elements into another crystal's structure, and relaxing or resizing it with learned potentials"}, "values": {"plasma_frequency_eV": 0.69, "rms_fermi_velocity_1e5_m_per_s": 1.62, "resistivity_times_mean_free_path_1e-16_ohm_m2": 183, "lowest_plasma_frequency_eV": 0.33, "highest_plasma_frequency_eV": 1.06, "resistivity_times_mean_free_path_along_best_axis_1e-16_ohm_m2": 83.2, "resistivity_times_mean_free_path_along_worst_axis_1e-16_ohm_m2": 618, "spin_polarisation_of_current_percent": 92}, "ground_state": {"method": "r²SCAN", "program": "dft", "energy_above_hull_meV_per_atom": 0, "magnetic_order": "ferrimagnetic", "kind_of_order_is_decided_in_this_method": false}, "notes_on_the_results": {"notes": ["The plasma frequency is 1.06 eV at 2° from the normal to the bc plane, 0.44 along b and 0.33 at 2° from c, with a root mean square of 0.69.", "The resistivity times λ is 83.2 × 10⁻¹⁶ Ω m² at 2° from the normal to the bc plane, 360 along b and 618 at 2° from c, with a harmonic mean of 183.", "The mean plasma frequency is 0.68 eV for the spin of the positive moments and 0.13 eV for the spin of the negative moments, which add in squares. In these sums the two spins have 0.15 and 0.02 states per eV and atom, with root-mean-square velocities of 1.67 and 0.98 × 10⁵ m/s. With one relaxation time, the current's spin polarisation is 92%, in favour of the spin of the positive moments.", "The remaining notes are on the crystal's structure and ground state.", "The magnetic order is undecided, since a rougher run with opposed spins, which are slight within the atomic spheres, ended near or below parallel spins and wasn't followed up. DFT often gives a metal weak moments that the real one lacks, so this one's may not be real.", "The ground state's Fermi level lies about 0.7 eV below a gap of about 0.3 eV, with 2 holes between them for every 22 atoms."]}, "run_times": {"this_property": ["r²SCAN single point with band energies, 8 runs (22 atoms, 192 k-points, spin-polarised): from 57 s (bands at 47 k-points) to 2.7 min (bands at 432 k-points) on 16 vCPUs (AMD EPYC), summing to 16 min.", "BoltzTraP2, band interpolation and Boltzmann transport, 4 runs (22 atoms, 11 bands): from 3 s (47 irreducible k-points) to 7 s (865 irreducible k-points) on 4 vCPUs (AMD EPYC), summing to 16 s.", "Together these used 4.2 vCPU-hours."]}}